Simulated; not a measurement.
{"series": "Pairs of Si on a site of Zn with a defect on a site of Zn in wurtzite ZnO, at the charge +1", "what_changes": "the partner", "about": "These values are gathered from the members' own records, and the series may have further members that aren't given here. A pair of members is compared in the methods that have both. The methods disagree on it if two put it in opposite orders, each by more than any stated margin, and it's otherwise too close to tell if one is within that margin. Signs are counted likewise. A percentage is null where the mean size is within the margin. Agreement between methods doesn't show that they're right.", "quantities": [{"quantity": "the relaxation volume with the Fermi level tied to the conduction band's edge, in Å³", "methods_and_checks": ["Plane-wave PAW DFT, from supercells' stresses, with each method on its own lattice. Against measurements, and as a share of their mean size, HSE06 missed the volumes of 12 dopants in Si, Ge, GaAs and diamond by 20% on average, the pressure shifts of 16 levels in Si, Ge, GaAs and InP by 19%, and the traceless dipoles of 6 defects in Si and diamond by 26%, with every clear sign right. Most of those levels' shifts are largely the band's own. No other host was checked, and so no oxide or nitride."], "members": [{"member": "Ag on a site of Zn", "HSE06": 8.6, "DD-r²SCAN": 8.0, "r²SCAN": 7.4}, {"member": "Cu on a site of Zn", "HSE06": 3.2, "DD-r²SCAN": 2.6, "HSEsol": 2.5}, {"member": "Li on a site of Zn", "HSE06": -1.9, "DD-r²SCAN": -2.2, "r²SCAN": -2.7}, {"member": "Na on a site of Zn", "HSE06": 5.9, "DD-r²SCAN": 5.3, "r²SCAN": 5.1}, {"member": "a vacancy of Zn", "HSE06": 3.1, "DD-r²SCAN": 2.5, "HSEsol": 2.1}], "agreement": {"margin": 0.7, "all methods": {"on_each_member's_sign": {"agree": 5, "disagree": 0}, "on_each_pair's_order": {"agree": 9, "disagree": 0, "too_close_to_tell": 1}}, "DD-r²SCAN against HSE06": {"on_each_member's_sign": {"agree": 5, "disagree": 0}, "on_each_pair's_order": {"agree": 9, "disagree": 0, "too_close_to_tell": 1}, "mean_difference": -0.54, "mean_absolute_difference_as_percent_of_the_mean_size": 11.9, "mean_absolute_difference_in_changes_between_members_as_percent_of_their_mean_size": 2.5}, "r²SCAN against HSE06": {"on_each_member's_sign": {"agree": 3, "disagree": 0}, "on_each_pair's_order": {"agree": 3, "disagree": 0}, "mean_difference": -0.933, "mean_absolute_difference_as_percent_of_the_mean_size": 17.1, "mean_absolute_difference_in_changes_between_members_as_percent_of_their_mean_size": 3.8}, "HSEsol against HSE06": {"on_each_member's_sign": {"agree": 2, "disagree": 0}, "on_each_pair's_order": {"agree": 0, "disagree": 0, "too_close_to_tell": 1}, "mean_difference": -0.85, "mean_absolute_difference_as_percent_of_the_mean_size": 27.0, "mean_absolute_difference_in_changes_between_members_as_percent_of_their_mean_size": null}}}]}